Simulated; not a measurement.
{"formula": "Pd2AgGe4", "space_group": "R-3m", "property": "plasma frequency and Fermi velocity", "method": {"name": "r²SCAN", "program": "The DFT code and BoltzTraP2 26.3.1", "known_error": "In our tests on 28 metals, its plasma frequencies missed the measured ones by 13% in the median and were mostly too high, most of all in the magnets Fe and FeSn, at 1.7 and 2.6 times the measured."}, "notes": ["BoltzTraP2 interpolated the bands from 198 irreducible k-points. The sums over the Fermi surface are at 300 K, without spin–orbit coupling. The plasma frequency is Drude's, unscreened. All electrons are taken to have one mean free path λ, which isn't calculated. Correlations that make electrons heavier are left out."], "structure": {"cell": {"a": 4.05, "c": 27.055}, "sites": [["Pd", "6c", 0, 0, 0.1014], ["Ag", "3a", 0, 0, 0], ["Ge", "6c", 0, 0, 0.197], ["Ge", "6c", 0, 0, 0.3899]], "relaxed_in": "r²SCAN", "starting_structure": "a guess, made by putting other elements into a known structure and scaling its cell"}, "values": {"plasma_frequency_eV": 5.83, "rms_fermi_velocity_1e5_m_per_s": 7.75, "resistivity_times_mean_free_path_1e-16_ohm_m2": 12.0, "lowest_plasma_frequency_eV": 4.61, "highest_plasma_frequency_eV": 6.36, "resistivity_times_mean_free_path_along_best_axis_1e-16_ohm_m2": 10.2, "resistivity_times_mean_free_path_along_worst_axis_1e-16_ohm_m2": 18.6}, "ground_state": {"method": "r²SCAN", "program": "dft", "energy_above_hull_meV_per_atom": 176, "magnetic_order": "none"}, "notes_on_the_results": {"notes": ["The plasma frequency is 6.36 eV in the ab plane and 4.61 along c, with a root mean square of 5.83. On their own k-mesh, these sums have 0.40 states per eV and atom at the Fermi level.", "The resistivity times λ is 10.2 × 10⁻¹⁶ Ω m² in the ab plane and 18.6 along c, with a harmonic mean of 12.0."]}, "run_times": {"this_property": ["r²SCAN single point with band energies, 2 runs (7 atoms, 432 k-points): 15 s (bands at 80 k-points) and 21 s (bands at 198 k-points) on 4 vCPUs (AMD EPYC).", "r²SCAN single point with band energies (7 atoms, 432 k-points, bands at 320 k-points): 10 s on 16 vCPUs (AMD EPYC).", "BoltzTraP2, band interpolation and Boltzmann transport, 2 runs (7 atoms, 7 bands): 13 s (198 irreducible k-points) and 14 s (80 irreducible k-points) on 4 vCPUs (AMD EPYC).", "Together these used 6.9 vCPU-minutes."]}}